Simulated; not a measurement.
{"series": "Adsorption of SiMe3(OMe) on metals with adsorbed O", "what_changes": "the metal, with its usual cover of O", "about": "These values are gathered from the members' own records, and the series may have further members that aren't given here. A pair of members is compared in the methods that have both. The methods disagree on it if two put it in opposite orders, each by more than any stated margin, and it's otherwise too close to tell if one is within that margin. Signs are counted likewise. A percentage is null where the mean size is within the margin. Agreement between methods doesn't show that they're right.", "quantities": [{"quantity": "adsorption energy, in eV", "methods_and_checks": ["Plane-wave PAW DFT, with one adsorbate in a periodic slab's cell. A learned potential proposed the poses, r²SCAN+rVV10 relaxed the best, and the other functionals took its lowest structure, which they relaxed again on metals and left as it was elsewhere, so another form may be lower in them. Each value is for the lowest structure found in which the adsorbate stays whole, counted from the clean slab and the free adsorbate, and is negative for binding. A member that reacted in every start, or in effect in its lowest structure, is missing. Reactions weren't searched for and no barrier was calculated, so a member with no remark on a lower product may be only metastable too. Members can also differ in their cell, as each one's coverage shows, and unlike surfaces in their slab's thickness and in how fully they're ended."], "members": [{"member": "Mo(110), with half a layer of O in threefold hollows (2×1)", "note": "0.9 per nm²; O bonded to the surface's Mo at 2.47 Å; the search also met a lower product of a reaction, at -2.00 eV in r²SCAN+rVV10; its class is unchecked against measurements", "r²SCAN+rVV10": -0.95, "rev-vdW-DF2": -0.77, "vdW-DF2": -0.62}, {"member": "Ru(0001), with a quarter layer of O in hcp hollows (2×2)", "note": "1.0 per nm²; H partly bonded to the surface's Ru at 2.08 Å; its class is unchecked against measurements", "r²SCAN+rVV10": -0.97, "rev-vdW-DF2": -0.72, "vdW-DF2": -0.59}, {"member": "W(110), with half a layer of O in threefold hollows (2×1)", "note": "0.9 per nm²; O bonded to the surface's W at 2.48 Å; the search also met a lower product of a reaction, at -1.56 eV in r²SCAN+rVV10; its class is unchecked against measurements", "r²SCAN+rVV10": -0.85, "rev-vdW-DF2": -0.67, "vdW-DF2": -0.59}, {"member": "Ir(111), with a quarter layer of O in fcc hollows (2×2)", "note": "1.0 per nm²; O bonded to the surface's Ir at 2.46 Å, with 2 Ir–O bonds of the slab opened; its class is unchecked against measurements", "r²SCAN+rVV10": -0.91, "rev-vdW-DF2": -0.66, "vdW-DF2": -0.27}], "agreement": {"margin": 0.05, "all methods": {"on_each_member's_sign": {"agree": 4, "disagree": 0}, "on_each_pair's_order": {"agree": 1, "disagree": 1, "too_close_to_tell": 4}}, "rev-vdW-DF2 against r²SCAN+rVV10": {"on_each_member's_sign": {"agree": 4, "disagree": 0}, "on_each_pair's_order": {"agree": 2, "disagree": 0, "too_close_to_tell": 4}, "mean_difference": 0.215, "mean_absolute_difference_as_percent_of_the_mean_size": 23.4, "mean_absolute_difference_in_changes_between_members_as_percent_of_their_mean_size": 70.0}, "vdW-DF2 against r²SCAN+rVV10": {"on_each_member's_sign": {"agree": 4, "disagree": 0}, "on_each_pair's_order": {"agree": 1, "disagree": 1, "too_close_to_tell": 4}, "mean_difference": 0.402, "mean_absolute_difference_as_percent_of_the_mean_size": 43.8, "mean_absolute_difference_in_changes_between_members_as_percent_of_their_mean_size": 297.5}}}]}